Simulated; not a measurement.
{"formula": "Zr6GeTe2", "space_group": "P-62m", "property": "orbital make-up of the electronic states", "method": {"name": "r²SCAN, with Löwdin's projections of the states", "program": "our DFT code", "known_error": "In our tests on 61 crystals, our DFT code and VASP agreed within 0.05 eV on a centre and 1 point on a share nine times in ten, but another choice of orbitals often changes a share by 10 to 60% of itself, and typically moves a centre by 0.1 eV, or by 0.3 for an early metal's d and 0.7 for a metal's p."}, "notes": ["Our DFT code projects the states on free atoms' orbitals, made orthogonal by Löwdin's method, and our own script averages over energy, so counts and shares are approximate.", "A shell's centre is the mean energy of the middle 80% of its filled states, over all its element's atoms, and its marks are the means around their 10% and 90% points. Its count includes its share of the bonds, so a formally empty shell has one too.", "Energies are from the Fermi level, and states are counted down to −17 eV. A shell may have gaps between its marks, so its centre is a mean and needn't be a level. Weight in a distant band can pull a mark far out, and the centre too.", "Densities of states are of both spins, and are converged to about 5%, except beside narrow peaks and in dips. Those at the Fermi level are averaged over about 0.1 eV, so beside a steep edge they take in its tail.", "The rest of the states lies in shells that aren't named, such as most elements' outer s, or in no orbital, as between the atoms. Most metals' empty p shells aren't projected on, so their neighbours' counts and shares take in part of that weight.", "These states are calculated without spin–orbit coupling, which would split Te 5p."], "caution": "The crystal's structure or ground state is in some doubt; see the notes after the results.", "structure": {"cell": {"a": 7.612, "c": 3.901}, "sites": [["Zr", "3f", 0.4036, 0, 0], ["Zr", "3g", 0.7536, 0, 0.5], ["Ge", "1a", 0, 0, 0], ["Te", "2d", "1/3", "2/3", 0.5]], "relaxed_in": "r²SCAN", "starting_structure": "a guess, made by putting other elements into another crystal's structure, and relaxing or resizing it with learned potentials"}, "values": {"filled_shells": {"Zr 4d": {"electrons_per_atom": 3.3, "centre_eV": -2.08, "lower_mark_eV": -5.9, "upper_mark_eV": -0.4}, "Ge 4s": {"electrons_per_atom": 1.3, "centre_eV": -9.42, "lower_mark_eV": -9.7, "upper_mark_eV": -7.8}, "Ge 4p": {"electrons_per_atom": 3.0, "centre_eV": -3.31, "lower_mark_eV": -4.2, "upper_mark_eV": -1.9}, "Te 5s": {"electrons_per_atom": 1.6, "centre_eV": -13.36, "lower_mark_eV": -13.7, "upper_mark_eV": -12.4}, "Te 5p": {"electrons_per_atom": 4.2, "centre_eV": -5.32, "lower_mark_eV": -6.4, "upper_mark_eV": -3.5}}, "states_at_the_fermi_level_per_eV_per_atom": 0.7, "mean_states_per_eV_per_atom_in_ranges_from_the_fermi_level": {"−1.5 to 0 eV": 0.71, "−0.3 to 0 eV": 0.7, "0 to 0.3 eV": 1.1, "0 to 1.5 eV": 0.79}, "shares_at_the_fermi_level_percent": {"Zr 4d": 86, "Te 5p": 2, "Ge 4p": 2, "the rest": 9}, "states_at_the_fermi_level_per_eV_per_atom_of_its_element": {"Zr 4d": 0.9, "Ge 4s": 0.012, "Ge 4p": 0.12, "Te 5s": 0.011, "Te 5p": 0.074}}, "ground_state": {"method": "r²SCAN", "program": "our DFT code", "energy_above_hull_meV_per_atom": 38, "magnetic_order": "ferromagnetic"}, "notes_on_the_results": {"notes": ["Within 1.5 eV of the Fermi level the density of states, per eV and atom and averaged over about 0.1 eV, is highest (1.48) at −1.40 eV. It stays above half of that from −1.98 to −1.07 eV, which reaches beyond those 1.5 eV. Within 1.5 eV of the Fermi level it is lowest (0.30) at −0.60 eV.", "The remaining notes are on the crystal's structure and ground state.", "DFT often gives a metal weak moments that the real one lacks, so this one's may not be real."]}, "run_times": {"this_property": ["Our DFT code, r²SCAN single point with density of states (9 atoms, 324 k-points, 1,700-point k-mesh for the density of states, spin-polarised): 64 s on 16 vCPUs (AMD EPYC)."]}}